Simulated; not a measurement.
{"formula": "Pb2ZnSi2O7", "space_group": "P-42_1m", "property": "Bader charges", "method": {"name": "r²SCAN, with Bader's analysis of the density", "program": "our DFT code", "known_error": "In our tests on over 100 crystals, our DFT code's and VASP's mean charges of an element differed by 0.01 e in the median, and by about 0.3 e at most, in perchlorates, where our DFT code's match a calculation with all the electrons."}, "notes": ["Sites are numbered by element in the order of the structure's list, and are given only where an element's atoms differ by 0.05 e or more.", "A Bader charge is not an oxidation state: in a salt it's usually smaller, and in an alloy it also counts how the atoms share the space.", "Our own script averages the atoms' charges, and gives any maximum of the density on a bond between two like atoms of a non-metal or metalloid to those atoms.", "The values leave out spin–orbit coupling.", "The remaining notes are on the crystal's structure and ground state.", "The gap in r²SCAN is typically 20 to 30% too narrow, by our tests.", "With spin–orbit coupling a gap in r²SCAN is usually too narrow, so it needn't be nearer the real one than the gap without."], "structure": {"cell": {"a": 8.028, "c": 5.291}, "sites": [["Pb", "4e", 0.1732, 0.6732, 0.4945], ["Zn", "2a", 0, 0, 0], ["Si", "4e", 0.3573, 0.8573, 0.0471], ["O", "2c", 0, 0.5, 0.8959], ["O", "4e", 0.337, 0.837, 0.7473], ["O", "8f", 0.0816, 0.1897, 0.8022]], "relaxed_in": "r²SCAN", "starting_structure": "a guess, made by putting other elements into another crystal's structure, and relaxing or resizing it with learned potentials"}, "values": {"mean_charges_e": {"Pb": 1.47, "Zn": 1.36, "Si": 3.31, "O": -1.56}, "charges_of_unlike_sites_e": {"O1": -1.7, "O2": -1.55, "O3": -1.53}, "mean_basin_volumes_Å3": {"Pb": 22.0, "Zn": 10.6, "Si": 2.8, "O": 15.7}}, "ground_state": {"method": "r²SCAN", "program": "our DFT code", "energy_above_hull_meV_per_atom": 1, "magnetic_order": "none"}, "run_times": {"this_property": ["Our DFT code, r²SCAN single point with Bader charges (24 atoms, 175 k-points): 78 s on 4 vCPUs (Intel Xeon)."]}}